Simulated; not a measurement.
{"material": "Fm-3m Li₂Te(111) on C2/m MnPS₃(001)", "family": "junctions of semiconductors and insulators", "design": {"substrate": "MnPS3", "film": "Li2Te", "fit": 1}, "method": "One abrupt interface between two stoichiometric slabs in vacuum, at 0 K, with the film strained to the substrate. Indices are on the axes of each space group's standard setting. Each crystal was relaxed beforehand in r²SCAN+rVV10 in VASP. The learned potential PET-MAD ranked its faces and endings, and with D3 chose the arrangement, and but for magnetic metals and some other magnets set the film's thinning and inner displacements and each slab's far face, which DFT holds as they are. r²SCAN+rVV10 in our DFT code (PAW, 480 eV, dipole correction) relaxed up to 6 Å on each side of the interface, and the same atoms of each slab alone, for up to three pairs of endings. The values are those of the pair with the highest work of separation less the cost of its two cuts, which is the potential's less what the bare slabs gain in DFT. Band edges are those of the unstrained bulk crystals in HSE06, plus any spin–orbit shift from r²SCAN in VASP, lined up by the atoms' potentials in each slab's middle, and followed to the interface along any field there.", "check_against_measurements": {"summary": "The valence offsets were compared with published measurements on 103 pairs, whatever face was measured, and the conduction offsets on 40, many of them derived from measured gaps. They were 0.91 and 0.93 eV off (root mean square). Half of the valence offsets were within 0.38 eV, but 19 missed by over 1 eV, and the worst by 3.9 eV. Sorted afterwards, those with a face that is said to be made neutral by a partly filled plane, or with a warning of a field, did no better than predicting no change, and those with a gap of over 6 eV were about 1.2 eV off. The work and the dipole are unchecked. About a fifth of the library was added after this comparison: most of its magnets, ordered alloys and semimetals, every crystal of over 24 atoms, and those with Pr, Nd or a noble gas.", "properties": {"valence offset": {"bar": "missed, with a mean error in a change of 0.92 eV, against a bar of 0.35 and 1.76 for predicting no change", "least_change_taken_as_resolved": "0.95 eV"}, "conduction offset": {"bar": "missed, with a mean error in a change of 0.70 eV, against a bar of 0.35 and 1.42 for predicting no change", "least_change_taken_as_resolved": "0.95 eV"}}}, "known_limit": "Our DFT code often warns that a k-mesh, which is shifted off Γ, lacks the crystal's symmetry. For 107 bulk crystals with that warning, the HSE06 gaps were within 0.1 eV of VASP's. Its effect on the slabs is untested.", "warnings": ["HSE06 can miss a magnet's gap by over 1 eV. It makes those of iron(III)'s and chromium(III)'s oxides too wide, and those of manganese(II)'s compounds too narrow.", "Nothing tests how far the two crystals would react in time, or whether this interface could be grown. Other faces, endings or oxygen contents can give very different values."], "substrate": {"formula": "MnPS3", "space_group": "C2/m", "lattice_lengths_A": [6.027, 10.438, 6.794], "face": "(001)", "cells_in_the_ending": 1, "outer_planes_before_relaxing": "S₃, P at 0.5 Å, Mn₂ at 1.6 Å, P at 2.7 Å", "on_the_relaxed_bare_face": "each element's outermost atom lies at a depth of 0.0 Å for S, 0.5 Å for P and 1.6 Å for Mn", "space_group_note": "The group is that without the spins. The cell was relaxed in a magnetic order of lower symmetry.", "hse06_gap_eV": 2.99, "r2scan_rvv10_gap_without_spin_orbit_coupling_eV": 1.91, "spin_orbit_coupling_included": false, "bare_ionisation_energy_eV": 6.69, "bare_electron_affinity_eV": 3.7}, "film": {"formula": "Li2Te", "space_group": "Fm-3m", "lattice_lengths_A": [6.484, 6.484, 6.484], "face": "(111)", "cells_in_the_ending": 1, "outer_planes_before_relaxing": "Li, Te at 0.9 Å, Li at 1.9 Å", "on_the_relaxed_bare_face": "each element's outermost atom lies at a depth of 0.0 Å for Li and 0.7 Å for Te", "note": "The lattice lengths are the unstrained crystal's, and the bare levels the strained film's.", "hse06_gap_eV": 2.92, "r2scan_rvv10_gap_without_spin_orbit_coupling_eV": 2.86, "spin_orbit_coupling_included": true, "bare_ionisation_energy_eV": 4.52, "bare_electron_affinity_eV": 1.6}, "fit": "7 cells of Li₂Te(111) on 4 of MnPS₃(001), with [12-3] along [1-10], in 125.8 Å² and 225 atoms; the film is strained by −0.6% and −0.6% in the plane and +0.4% along its normal", "values": {"valence_offset_eV": 2.24, "conduction_offset_eV": 2.17, "work_of_separation_J_per_m2": 0.23, "shortest_distance_across_A": 2.79, "interface_dipole_eV": 0.07, "alignment": "staggered (type II), with the lower conduction edge in MnPS₃ and the higher valence edge in Li₂Te"}, "standard_errors": {}, "definitions": {"valence_offset_eV": "The film's valence edge less the substrate's.", "conduction_offset_eV": "The film's conduction edge less the substrate's.", "work_of_separation_J_per_m2": "The energy to part the interface into two relaxed slabs, with the film still strained.", "shortest_distance_across_A": "The shortest distance between an atom of the substrate and one of the film.", "interface_dipole_eV": "How far joining raises the film's levels against the substrate's, from where a common vacuum level puts them."}, "search": ["the learned potential PET-MAD, with D3's dispersion, relaxed 32 placings, and has a work of separation of 0.41 J/m² for this one", "MnPS₃ ends, before relaxing and in one cell of its face, in S₃, P at 0.5 Å, Mn₂ at 1.6 Å, P at 2.7 Å", "Li₂Te ends, before relaxing and in one cell of its face, in Li, Te at 0.9 Å, Li at 1.9 Å", "the potential has no spin, and was given Mg in place of Mn", "in the search, magnetic MnPS₃ kept its bulk's structure throughout"], "other_endings": [], "bonding": "shortest distance across 2.79 Å (Li–S, the film's atom first); contacts within 1.17 times their covalent radii and 0.7 Å of both atoms' shortest: none", "magnetism": ["bulk MnPS₃ is antiferromagnetic, with 4.4 µB on Mn, which came lowest from 10 collinear starts in VASP's r²SCAN before it was relaxed, though another nearly ties with it; longer and non-collinear orders weren't tried, and the real crystal's may differ", "in our DFT code's spheres, which differ from VASP's, its magnetic atoms nearest the interface have 4.3 µB on Mn, against 4.3 µB on Mn at the bare face; inside the slab they have 4.3 µB on Mn", "MnPS₃'s cells are counted as magnetic ones, and its slab's moments needn't cancel", "with spins started as in the bulk, the joined cell has 0.0 µB, and its parts 0.0"], "moments_of_the_structures_atoms_bohr_magnetons": [0.0, -0.0, -0.0, 0.0, 4.33, -4.33, -0.0, 0.0, 0.0, -0.0, -0.0, 0.0, -0.0, 0.0, 4.33, -4.33, -0.0, 0.0, 0.0, -0.0, -0.0, 0.0, 0.0, -0.0, 4.3, -4.3, -0.0, 0.0, -0.0, -0.0, 0.0, -0.0, -0.0, 0.0, 4.33, -4.33, -0.0, 0.0, 0.0, -0.0, -0.0, 0.0, -0.0, 0.0, 4.33, -4.33, -0.0, 0.0, 0.0, -0.0, 0.0, 0.0, 0.0, -0.0, 4.32, -4.33, 0.0, 0.0, -0.0, -0.0, 0.0, -0.0, -0.0, -0.0, 4.33, -4.33, 0.0, 0.0, 0.0, -0.0, -0.0, 0.0, -0.0, -0.0, 4.33, -4.33, 0.0, -0.0, 0.0, -0.0, -0.0, 0.0, 0.0, -0.0, 4.33, -4.33, -0.0, -0.0, -0.0, 0.0, 0.0, -0.0, -0.0, -0.0, 4.33, -4.33, 0.0, 0.0, 0.0, -0.0, -0.0, 0.0, -0.0, -0.0, 4.33, -4.33, 0.0, 0.0, 0.0, -0.0, -0.0, -0.0, -0.0, 0.0, 4.33, -4.32, 0.0, 0.0, 0.0, -0.0, 0.0, 0.0, 0.0, 0.0, 0.0, -0.0, 0.0, -0.0, 0.0, -0.0, 0.0, -0.0, -0.0, 0.0, -0.0, 0.0, -0.0, 0.0, 0.0, 0.0, 0.0, 0.0, 0.0, -0.0, 0.0, -0.0, -0.0, -0.0, -0.0, 0.0, 0.0, 0.0, 0.0, 0.0, 0.0, 0.0, 0.0, 0.0, 0.0, 0.0, 0.0, 0.0, 0.0, 0.0, -0.0, -0.0, 0.0, 0.0, 0.0, -0.0, 0.0, -0.0, 0.0, 0.0, -0.0, 0.0, -0.0, 0.0, 0.0, 0.0, 0.0, 0.0, 0.0, 0.0, 0.0, 0.0, 0.0, 0.0, -0.0, 0.0, -0.0, -0.0, -0.0, 0.0, -0.0, -0.0, 0.0, 0.0, 0.0, 0.0, 0.0, 0.0, 0.0, 0.0, 0.0, 0.0, 0.0, 0.0, -0.0, 0.0, -0.0, -0.0, -0.0, 0.0, 0.0, -0.0, 0.0, -0.0, 0.0, -0.0, 0.0, 0.0, 0.0, -0.0, -0.0], "structure": {"cell_A": [[6.027, -10.438, 0.0], [12.055, 0.0, 0.0], [0.0, 0.0, 50.4]], "symbols": "S S S P Mn Mn P S S S S S S P Mn Mn P S S S S S S P Mn Mn P S S S S S S P Mn Mn P S S S S S S P Mn Mn P S S S S S S P Mn Mn P S S S S S S P Mn Mn P S S S S S S P Mn Mn P S S S S S S P Mn Mn P S S S S S S P Mn Mn P S S S S S S P Mn Mn P S S S S S S P Mn Mn P S S S Li Te Li Li Te Li Li Te Li Li Te Li Li Te Li Li Te Li Li Te Li Li Te Li Li Te Li Li Te Li Li Te Li Li Te Li Li Te Li Li Te Li Li Te Li Li Te Li Li Te Li Li Te Li Li Te Li Li Te Li Li Te Li Li Te Li Li Te Li Li Te Li Li Te Li Li Te Li Li Te Li Li Te Li Li Te Li Li Te Li Li Te Li Li Te Li Li Te Li Li Te Li Li Te Li", "substrate_atoms": 120, "positions_from_the_learned_potential_A": [[6.05, -1.7, 7.45], [3.03, -3.52, 7.45], [6.12, -5.22, 7.46], [8.08, -5.22, 7.97], [2.05, -1.74, 9.07], [5.07, -3.48, 9.07], [5.06, -0.0, 10.17], [1.0, -0.0, 10.68], [7.1, -3.52, 10.68], [4.09, -1.7, 10.68], [2.01, -1.7, 13.95], [5.02, -3.52, 13.95], [8.11, -5.22, 13.96], [4.04, -5.22, 14.47], [4.04, -1.74, 15.56], [7.05, -3.48, 15.56], [1.02, -0.0, 16.66], [2.98, -0.0, 17.17], [3.06, -3.52, 17.18], [6.07, -1.7, 17.18], [3.99, -1.7, 20.44], [7.01, -3.52, 20.44], [4.07, -5.22, 20.45], [6.03, -5.22, 20.96], [6.03, -1.74, 22.06], [3.01, -3.48, 22.06], [3.01, -0.0, 23.16], [4.97, -0.0, 23.67], [5.05, -3.52, 23.68], [2.03, -1.7, 23.68], [12.07, -1.7, 7.45], [9.06, -3.52, 7.45], [12.15, -5.22, 7.46], [14.11, -5.22, 7.97], [8.08, -1.74, 9.07], [11.09, -3.48, 9.07], [11.09, -0.0, 10.17], [7.02, -0.0, 10.68], [13.13, -3.52, 10.68], [10.11, -1.7, 10.68], [8.03, -1.7, 13.95], [11.05, -3.52, 13.95], [14.14, -5.22, 13.96], [10.07, -5.22, 14.47], [10.07, -1.74, 15.56], [13.08, -3.48, 15.56], [7.05, -0.0, 16.66], [9.01, -0.0, 17.17], [9.09, -3.52, 17.18], [12.1, -1.7, 17.18], [10.02, -1.7, 20.44], [13.03, -3.52, 20.44], [10.1, -5.22, 20.45], [12.06, -5.22, 20.96], [12.05, -1.74, 22.06], [9.04, -3.48, 22.06], [9.04, -0.0, 23.16], [11.0, -0.0, 23.67], [11.08, -3.52, 23.68], [8.06, -1.7, 23.68], [9.06, -6.92, 7.45], [6.05, -8.74, 7.45], [3.11, 0.0, 7.46], [5.07, 0.0, 7.97], [5.07, -6.96, 9.07], [8.08, -8.69, 9.07], [8.08, -5.22, 10.17], [4.01, -5.22, 10.68], [10.11, -8.74, 10.68], [7.1, -6.92, 10.68], [5.02, -6.92, 13.95], [8.03, -8.74, 13.95], [5.1, 0.0, 13.96], [1.03, 0.0, 14.47], [7.05, -6.96, 15.56], [10.07, -8.69, 15.56], [4.04, -5.22, 16.66], [6.0, -5.22, 17.17], [6.07, -8.74, 17.18], [9.09, -6.92, 17.18], [7.01, -6.92, 20.44], [10.02, -8.74, 20.44], [1.06, 0.0, 20.45], [3.02, 0.0, 20.96], [9.04, -6.96, 22.06], [6.03, -8.69, 22.06], [6.02, -5.22, 23.16], [7.99, -5.22, 23.67], [8.06, -8.74, 23.68], [5.05, -6.92, 23.68], [15.09, -6.92, 7.45], [12.07, -8.74, 7.45], [9.14, 0.0, 7.46], [11.1, 0.0, 7.97], [11.09, -6.96, 9.07], [14.11, -8.69, 9.07], [14.1, -5.22, 10.17], [10.04, -5.22, 10.68], [16.14, -8.74, 10.68], [13.13, -6.92, 10.68], [11.05, -6.92, 13.95], [14.06, -8.74, 13.95], [11.12, 0.0, 13.96], [7.06, 0.0, 14.47], [13.08, -6.96, 15.56], [16.09, -8.69, 15.56], [10.06, -5.22, 16.66], [12.03, -5.22, 17.17], [12.1, -8.74, 17.18], [15.12, -6.92, 17.18], [13.03, -6.92, 20.44], [16.05, -8.74, 20.44], [7.08, 0.0, 20.45], [9.04, 0.0, 20.96], [15.07, -6.96, 22.06], [12.05, -8.69, 22.06], [12.05, -5.22, 23.16], [14.01, -5.22, 23.67], [14.09, -8.74, 23.68], [11.08, -6.92, 23.68], [11.59, -3.04, 42.95], [9.86, -5.03, 42.27], [8.15, -7.01, 41.29], [9.86, -5.03, 39.45], [8.14, -7.01, 38.51], [11.58, -3.04, 37.57], [8.14, -7.01, 35.69], [11.58, -3.04, 34.75], [9.86, -5.03, 33.81], [11.58, -3.04, 31.93], [9.86, -5.03, 31.05], [8.14, -7.01, 30.05], [9.87, -5.03, 28.21], [12.45, -5.51, 27.35], [11.56, -3.05, 26.33], [7.28, -4.53, 42.95], [5.56, -6.52, 42.27], [15.9, -8.5, 41.29], [5.55, -6.52, 39.45], [15.89, -8.51, 38.51], [7.28, -4.53, 37.57], [15.89, -8.51, 35.69], [7.28, -4.53, 34.75], [5.56, -6.52, 33.81], [7.28, -4.53, 31.93], [5.56, -6.52, 31.05], [15.89, -8.5, 30.04], [5.57, -6.53, 28.17], [8.16, -7.02, 27.32], [7.36, -4.55, 26.35], [8.14, -0.06, 42.95], [6.42, -2.05, 42.27], [4.7, -4.03, 41.29], [6.41, -2.04, 39.45], [4.69, -4.03, 38.51], [8.14, -0.06, 37.57], [4.69, -4.03, 35.69], [8.14, -0.06, 34.75], [6.42, -2.04, 33.81], [8.14, -0.06, 31.93], [6.42, -2.05, 31.05], [4.69, -4.04, 30.06], [6.42, -2.05, 28.2], [9.02, -2.54, 27.34], [8.11, -0.04, 26.42], [3.84, -1.55, 42.95], [2.12, -3.54, 42.27], [12.45, -5.52, 41.29], [2.11, -3.54, 39.45], [12.44, -5.52, 38.51], [3.83, -1.55, 37.57], [12.44, -5.52, 35.69], [3.83, -1.55, 34.75], [2.11, -3.53, 33.81], [3.83, -1.55, 31.93], [2.11, -3.53, 31.05], [12.45, -5.52, 30.07], [2.11, -3.53, 28.19], [4.7, -4.05, 27.34], [3.84, -1.56, 26.41], [10.73, -7.51, 42.95], [9.0, -9.5, 42.27], [1.26, -1.05, 41.29], [9.0, -9.5, 39.45], [1.25, -1.05, 38.51], [10.72, -7.51, 37.57], [1.25, -1.05, 35.69], [10.72, -7.51, 34.75], [9.0, -9.5, 33.81], [10.72, -7.51, 31.93], [9.0, -9.5, 31.05], [1.25, -1.04, 30.05], [9.0, -9.49, 28.19], [11.59, -9.98, 27.35], [10.76, -7.47, 26.34], [6.42, -9.0, 42.95], [10.73, -0.55, 42.27], [9.01, -2.54, 41.29], [10.72, -0.55, 39.45], [9.0, -2.54, 38.51], [6.42, -9.0, 37.57], [9.0, -2.54, 35.69], [6.42, -9.0, 34.75], [10.72, -0.55, 33.81], [6.42, -9.0, 31.93], [10.72, -0.55, 31.05], [9.01, -2.54, 30.06], [10.73, -0.54, 28.19], [1.24, -1.04, 27.32], [6.44, -9.0, 26.24], [15.03, -6.02, 42.95], [13.31, -8.01, 42.27], [11.59, -9.99, 41.29], [13.3, -8.01, 39.45], [11.58, -10.0, 38.51], [15.03, -6.02, 37.57], [11.58, -10.0, 35.69], [15.03, -6.02, 34.75], [13.3, -8.01, 33.81], [15.03, -6.02, 31.93], [13.31, -8.01, 31.05], [11.59, -10.0, 30.07], [13.32, -7.99, 28.2], [15.9, -8.5, 27.31], [15.01, -5.99, 26.31]], "relaxed_positions_A": [[6.05, -1.7, 7.45], [3.03, -3.52, 7.45], [6.12, -5.22, 7.46], [8.08, -5.22, 7.97], [2.05, -1.74, 9.07], [5.07, -3.48, 9.07], [5.06, 0.0, 10.17], [1.0, 0.0, 10.68], [7.1, -3.52, 10.68], [4.09, -1.7, 10.68], [2.01, -1.7, 13.95], [5.02, -3.52, 13.95], [8.11, -5.22, 13.96], [4.04, -5.22, 14.47], [4.04, -1.74, 15.56], [7.05, -3.48, 15.56], [1.02, 0.0, 16.66], [2.98, 0.0, 17.17], [3.06, -3.52, 17.18], [6.07, -1.7, 17.18], [3.99, -1.69, 20.38], [7.02, -3.53, 20.41], [4.07, -5.23, 20.42], [6.04, -5.22, 20.93], [6.02, -1.74, 22.0], [3.03, -3.47, 22.0], [3.01, -0.02, 23.11], [4.96, -0.02, 23.63], [5.04, -3.49, 23.59], [2.05, -1.72, 23.62], [12.07, -1.7, 7.45], [9.06, -3.52, 7.45], [12.15, -5.22, 7.46], [14.11, -5.22, 7.97], [8.08, -1.74, 9.07], [11.09, -3.48, 9.07], [11.09, 0.0, 10.17], [7.02, 0.0, 10.68], [13.13, -3.52, 10.68], [10.11, -1.7, 10.68], [8.03, -1.7, 13.95], [11.05, -3.52, 13.95], [14.14, -5.22, 13.96], [10.07, -5.22, 14.47], [10.07, -1.74, 15.56], [13.08, -3.48, 15.56], [7.05, 0.0, 16.66], [9.01, 0.0, 17.17], [9.09, -3.52, 17.18], [12.1, -1.7, 17.18], [10.02, -1.7, 20.43], [13.02, -3.53, 20.45], [10.09, -5.21, 20.49], [12.06, -5.22, 21.0], [12.05, -1.73, 22.05], [9.03, -3.46, 22.06], [9.04, 0.01, 23.13], [11.0, -0.01, 23.66], [11.08, -3.52, 23.71], [8.04, -1.68, 23.65], [9.06, -6.92, 7.45], [6.05, -8.74, 7.45], [3.11, 0.0, 7.46], [5.07, 0.0, 7.97], [5.07, -6.96, 9.07], [8.08, -8.69, 9.07], [8.08, -5.22, 10.17], [4.01, -5.22, 10.68], [10.11, -8.74, 10.68], [7.1, -6.92, 10.68], [5.02, -6.92, 13.95], [8.03, -8.74, 13.95], [5.1, 0.0, 13.96], [1.03, 0.0, 14.47], [7.05, -6.96, 15.56], [10.07, -8.69, 15.56], [4.04, -5.22, 16.66], [6.0, -5.22, 17.17], [6.07, -8.74, 17.18], [9.09, -6.92, 17.18], [7.02, -6.93, 20.44], [10.02, -8.73, 20.43], [1.04, 0.0, 20.42], [3.01, 0.0, 20.92], [9.03, -6.97, 22.07], [6.02, -8.7, 22.05], [6.01, -5.2, 23.13], [7.97, -5.19, 23.68], [8.06, -8.76, 23.67], [5.04, -6.9, 23.69], [15.09, -6.92, 7.45], [12.07, -8.74, 7.45], [9.14, 0.0, 7.46], [11.1, 0.0, 7.97], [11.09, -6.96, 9.07], [14.11, -8.69, 9.07], [14.1, -5.22, 10.17], [10.04, -5.22, 10.68], [16.14, -8.74, 10.68], [13.13, -6.92, 10.68], [11.05, -6.92, 13.95], [14.06, -8.74, 13.95], [11.12, 0.0, 13.96], [7.06, 0.0, 14.47], [13.08, -6.96, 15.56], [16.09, -8.69, 15.56], [10.06, -5.22, 16.66], [12.03, -5.22, 17.17], [12.1, -8.74, 17.18], [15.12, -6.92, 17.18], [13.03, -6.92, 20.45], [16.06, -8.73, 20.42], [7.08, 0.01, 20.41], [9.05, 0.0, 20.94], [15.08, -6.97, 22.05], [12.05, -8.71, 22.04], [12.07, -5.23, 23.21], [14.05, -5.22, 23.66], [14.08, -8.74, 23.66], [11.07, -6.94, 23.68], [11.59, -3.04, 42.99], [9.87, -5.03, 42.31], [8.15, -7.01, 41.33], [9.86, -5.02, 39.49], [8.14, -7.01, 38.55], [11.59, -3.04, 37.61], [8.14, -7.01, 35.73], [11.59, -3.04, 34.79], [9.86, -5.02, 33.85], [11.59, -3.04, 31.97], [9.86, -5.03, 31.04], [8.14, -7.01, 30.07], [9.87, -5.03, 28.25], [12.44, -5.5, 27.27], [11.57, -3.04, 26.42], [7.29, -4.53, 42.99], [5.56, -6.52, 42.31], [15.9, -8.5, 41.33], [5.56, -6.52, 39.49], [15.89, -8.5, 38.55], [7.28, -4.53, 37.61], [15.89, -8.5, 35.73], [7.28, -4.53, 34.79], [5.56, -6.52, 33.85], [7.28, -4.53, 31.97], [5.56, -6.52, 31.03], [15.89, -8.5, 30.06], [5.57, -6.53, 28.23], [8.16, -7.02, 27.25], [7.34, -4.55, 26.47], [8.15, -0.05, 42.99], [6.42, -2.04, 42.31], [4.71, -4.03, 41.33], [6.42, -2.04, 39.49], [4.7, -4.03, 38.55], [8.14, -0.05, 37.61], [4.7, -4.03, 35.73], [8.14, -0.05, 34.79], [6.42, -2.04, 33.85], [8.14, -0.05, 31.97], [6.42, -2.05, 31.03], [4.69, -4.04, 30.08], [6.43, -2.05, 28.24], [9.02, -2.54, 27.27], [8.12, -0.06, 26.56], [3.84, -1.55, 42.99], [2.12, -3.54, 42.31], [12.45, -5.52, 41.33], [2.11, -3.53, 39.49], [12.45, -5.52, 38.55], [3.84, -1.54, 37.61], [12.45, -5.52, 35.73], [3.84, -1.54, 34.79], [2.11, -3.53, 33.85], [3.84, -1.54, 31.97], [2.11, -3.53, 31.03], [12.44, -5.52, 30.09], [2.11, -3.53, 28.23], [4.71, -4.05, 27.26], [3.85, -1.55, 26.55], [10.73, -7.51, 42.99], [9.01, -9.5, 42.31], [1.26, -1.04, 41.33], [9.0, -9.5, 39.49], [1.25, -1.05, 38.55], [10.72, -7.51, 37.61], [1.25, -1.05, 35.73], [10.72, -7.51, 34.79], [9.0, -9.5, 33.85], [10.72, -7.51, 31.97], [9.0, -9.5, 31.03], [1.25, -1.04, 30.07], [9.0, -9.49, 28.24], [11.59, -9.98, 27.29], [10.75, -7.48, 26.43], [6.42, -9.0, 42.99], [10.73, -0.55, 42.31], [9.01, -2.54, 41.33], [10.72, -0.55, 39.49], [9.0, -2.54, 38.55], [6.42, -9.0, 37.61], [9.0, -2.54, 35.73], [6.42, -9.0, 34.79], [10.72, -0.55, 33.85], [6.42, -9.0, 31.97], [10.72, -0.55, 31.03], [9.01, -2.54, 30.08], [10.73, -0.54, 28.23], [1.25, -1.04, 27.25], [6.44, -8.99, 26.4], [15.03, -6.02, 42.99], [13.31, -8.01, 42.31], [11.59, -9.99, 41.33], [13.31, -8.01, 39.49], [11.59, -9.99, 38.55], [15.03, -6.02, 37.61], [11.59, -9.99, 35.73], [15.03, -6.02, 34.79], [13.31, -8.01, 33.85], [15.03, -6.02, 31.97], [13.31, -8.0, 31.03], [11.59, -9.99, 30.09], [13.32, -7.99, 28.24], [15.9, -8.5, 27.23], [15.01, -6.01, 26.43]], "largest_force_eV_per_A": 0.069}, "run_times": ["structure search with the learned potential PET-MAD and D3 (225 atoms): 169 s on 16 vCPUs (AMD EPYC).", "r²SCAN+rVV10 potentials and edges of a bulk crystal in our DFT code, 2 runs (3 to 10 atoms): 5 to 22 s each on 16 vCPUs (AMD EPYC).", "HSE06 band edges of a bulk crystal in our DFT code, 2 runs (3 to 10 atoms): 6 to 52 s each on 16 vCPUs (AMD EPYC, Intel Xeon).", "r²SCAN+rVV10 relaxation of a slab in our DFT code (225 atoms): 1,322 s on 60 vCPUs (Intel Xeon).", "r²SCAN+rVV10 single point of a slab in our DFT code, 3 runs (105 to 225 atoms): 33 to 583 s each on 16 vCPUs (AMD EPYC, Intel Xeon).", "r²SCAN+rVV10 relaxation of a slab in our DFT code, 2 runs (105 to 120 atoms): 40 to 111 s each on 16 vCPUs (AMD EPYC, Intel Xeon).", "r²SCAN+rVV10 relaxation of a slab in our DFT code, with no result as it stopped with an error, 2 runs: 931 to 1,088 s each on 16 vCPUs (Intel Xeon)."]}